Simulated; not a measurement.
{"reaction": "TaI5 + BH3 → TaHI4 + BH2I", "what": "Exchange of ligands in the gas: I on Ta changes places with H on the B of BH3.", "about": "One reaction of two uncharged molecules in the gas. The first is a precursor for atomic layer or chemical vapour deposition, a fragment of one or the product of its earlier exchanges, and the other a co-reactant, etchant, by-product or radical that it may meet. Such reactions run where doses overlap, and are only analogues of those on a surface. The reaction was listed by rule, so the same pair may react faster in another way, and its molecules may never have been made. Each is taken as a monomer, though some, such as BH3 and many of Al's, dimerise. Formulas show which atoms are joined, and no multiple bonds.", "method": {"program": "PySCF 2.15.1, in Gaussian basis sets with density fitting. Elements beyond Kr have scalar-relativistic core potentials, and lighter ones no relativity.", "search": "The learned potential OrbMol-v2 searched each molecule's shapes, conformers and spins. It sought the path from random guesses with the bonds half made, and by drawing the free molecules together, and followed each saddle down on both sides. Isomers of one complex are taken to interconvert freely.", "structures": "The lowest few forms of each molecule and the lowest path's saddles were relaxed in ωB97X-D3(BJ), in def2-TZVP with def2-SVP on C and H. So were that path's intermediates, and the reactants' complex and the deepest one where the potential binds them by over 34 kJ/mol, in one whole spin. That functional also gave the harmonic vibrations (by finite differences), the dipoles, the Mayer bond orders and the Hirshfeld charges, whose free atoms are spherical, spin-restricted Hartree–Fock ones.", "energies": "Single points on those structures in def2-TZVPD, with no counterpoise correction. ωB97M-V is the main method, and each molecule has the spin that is lowest in it. Open shells are unrestricted, and so is a singlet saddle, pair's complex or molecule with a partly filled d shell, where ωB97X-D3(BJ) finds that lower. Those states were tested for stability only in that functional, from which the others start. The d⁰ molecules of Cr, Ru and Os were tested too, unless a doubt says otherwise, but are taken as open shells only where all four functionals prefer that by 8 kJ/mol or more, since exact exchange favours it. Other singlet molecules are restricted and untested. r²SCAN has no exact exchange, and usually puts barriers too low. Spin–orbit coupling is left out, but for the levels of free O, OH and halogen atoms, which are from separate first-order PBE0 runs in our DFT code.", "CCSD(T)": "On restricted Hartree–Fock orbitals with a frozen core, in def2-TZVPP, plus MP2's change on going to def2-QZVPP. It isn't extrapolated to a complete basis. Transition metals' outer s and p shells, and the d shells of Ga to Br and In to I, are correlated in these valence bases with no counterpoise correction, which overbinds their saddles and complexes (by up to 26 kJ/mol, or 39%, in a few tests in MP2).", "thermal_terms": "Ideal gases at 1 bar, of rigid rotors with unscaled harmonic vibrations, each in one conformer. The entropy of modes under about 100 cm⁻¹ is damped by Grimme's formula. All the methods share these terms.", "rates": "Transition-state theory from the free reactants over each saddle, with Eckart's tunnelling. That is in series with their meeting, as hard spheres 5 Å across, and with the products' parting, by detailed balance with such a meeting (or for a single product, with its falling apart at kT/h). They're forward rates, in the limit of high pressure, with any complex in a steady state. An error of 10 kJ/mol changes one eightfold at 300 °C. The shared entropies' error can be tenfold too, and isn't in the spread."}, "known_errors": ["Against measurements on small molecules, ωB97M-V missed three of our five marks. Its reaction enthalpies are off by 7 kJ/mol on average (8%) in 27 cases with no transition metal, which passed, and by 20 (24%) in 14 with one, which missed. Its 16 rates of abstraction are off threefold on average, which passed. Its 12 other rates are off twentyfold, and their changes between like cases by 106%, which missed. The worst are its only two of transition metals: Ti(NMe2)4 with NH3 is ten million times too slow, for no known reason, and Fe(CO)4 with H2, which changes spin, 20,000 times too fast. Its 20 activation energies are off by 7 kJ/mol (42%), which missed. In that order CCSD(T), which lacks that Ti case, is off by 6%, 16%, elevenfold, eightfold and 21%. Four more cases have no calculated rate. Nearly all the rates are of silanes and germanes, and none is of Mo, W, Ru, Rh or Ir, nor of an exchange between centres, a silylation, an addition to an oxo or a transfer of O.", "In 47 random cases with a rate, most of them small, a separate search from other random starts gave one over ten times higher in 1 (2%), by 300,000 times, and over ten times lower in 2.", "DFT refines only the potential's lowest saddle for a stage, unless that fails. "], "molecules": {"TaI5": {"spin": "singlet", "reacting_bonds": ["Ta–I 2.61 Å, order 1.26"], "charges_e": ["Ta +0.34"], "dipole_D": 0.01, "symmetry_number": 6}, "BH3": {"spin": "singlet", "reacting_bonds": ["B–H 1.20 Å, order 0.98"], "charges_e": ["B +0.18"], "dipole_D": 0.0, "symmetry_number": 6}, "TaHI4": {"spin": "singlet", "reacting_bonds": ["Ta–H 1.72 Å, order 0.93"], "charges_e": ["Ta +0.34"], "dipole_D": 0.78, "symmetry_number": 2}, "BH2I": {"spin": "singlet", "reacting_bonds": ["B–I 2.10 Å, order 1.36"], "charges_e": ["B +0.12"], "dipole_D": 0.52, "symmetry_number": 2}}, "reaction_enthalpy_at_298_K_kJ_mol": {"ωB97M-V": 15.9, "PW6B95-D3(BJ)": 30.1, "PBE0-D3(BJ)": 20.6, "r²SCAN-D4": 17.4, "CCSD(T)": 26.2, "range": "14.2 kJ/mol, 64% of their mean size", "signs": "agree"}, "of_which_zero_point_kJ_mol": 3.1, "reaction_entropy_at_298_K_J_mol_K": 30.1, "ωB97M-V_reaction_free_energy_at_1_bar_kJ_mol": {"100 °C": 4.3, "200 °C": 0.9, "300 °C": -2.6, "400 °C": -6.2}, "paths": [{"whole_spin": "singlet", "tries": 64, "path": "The lowest found. A lower one may exist.", "stages": [{"no_saddle_in_DFT": "On the potential the free reactants can fall together into an intermediate with both the old and the new bonds with no barrier. ωB97X-D3(BJ) single points at 23 places on that approach, from +9 to -92 kJ/mol over those molecules in their lowest spins, rise by 5 kJ/mol, so there may be a barrier of up to about that, but a search from their top found no saddle of this reaction."}, {"no_barrier": "On the potential the free products can fall together into an intermediate with both the old and the new bonds with no barrier. ωB97X-D3(BJ) single points at 25 places on that approach, from +6 to -150 kJ/mol over those molecules in their lowest spins, show none over 4 kJ/mol, though one between two of them wouldn't show, and that functional and basis tend to bind more than ωB97M-V does."}], "lowest_complexes_found": [{"what": "an intermediate with both the old and the new bonds", "enthalpy_over_the_free_reactants_at_298_K_kJ_mol": {"ωB97M-V": -80.7, "PW6B95-D3(BJ)": -92.3, "PBE0-D3(BJ)": -95.0, "r²SCAN-D4": -83.4, "range": "14.3 kJ/mol, 16% of their mean size", "signs": "agree"}, "entropy_at_298_K_J_mol_K": -148.1, "parting": ["Ta–I 2.77 Å, order 0.73", "B–H 1.27 Å, order 0.54"], "forming": ["Ta–H 1.96 Å, order 0.35", "B–I 2.29 Å, order 0.73"], "other_bonds_between_the_two": ["Ta–B 2.77 Å, order 0.22"], "charge_on_the_first_reactants_atoms_e": 0.23}, {"what": "the reactants' complex", "enthalpy_over_the_free_reactants_at_298_K_kJ_mol": {"ωB97M-V": -26.7, "PW6B95-D3(BJ)": -35.3, "PBE0-D3(BJ)": -39.4, "r²SCAN-D4": -34.5, "range": "12.7 kJ/mol, 37% of their mean size", "signs": "agree"}, "entropy_at_298_K_J_mol_K": -116.6, "parting": ["Ta–I 2.72 Å, order 0.97", "B–H 1.20 Å, order 0.96"], "forming": ["Ta–H 3.71 Å, order 0.00", "B–I 2.48 Å, order 0.48"], "charge_on_the_first_reactants_atoms_e": 0.32}]}], "rates": {"no_saddle": "The methods enter only by the reaction's free energy, so their agreement says nothing of the rate's error.", "°C": [100, 200, 300, 400], "log10_rate_constant_cm3_per_molecule_and_s": {"ωB97M-V": [-10.3, -9.8, -9.6, -9.4], "PW6B95-D3(BJ)": [-12.3, -11.3, -10.7, -10.2], "PBE0-D3(BJ)": [-11.0, -10.3, -9.9, -9.6], "r²SCAN-D4": [-10.5, -10.0, -9.6, -9.4], "CCSD(T)": [-11.7, -10.9, -10.3, -9.9], "range": [2.0, 1.5, 1.1, 0.8]}, "ωB97M-V_log10_chance_per_collision": [-1.1, -0.7, -0.4, -0.3], "ωB97M-V_limited_at_300_°C_by": "the products' parting, so this is only a ceiling, and the need to line up can make the real rate far lower"}, "doubts": ["Some of these results are doubtful; see the notes after them."], "notes_on_the_results": {"doubts": ["A stage of the singlet path has no saddle in DFT, and its rate takes that stage to be no bottleneck."]}, "run_times": ["search over shapes, conformers and spins, with the learned potential OrbMol-v2, 4 runs (4 to 6 atoms): 11 to 24 s each on 4 vCPUs (AMD EPYC).", "ωB97X-D3(BJ) relaxations and vibrations, and single points in four functionals, in PySCF, 2 runs (6 atoms): 664 to 1,069 s each on 8 vCPUs (AMD EPYC).", "ωB97X-D3(BJ) relaxations and vibrations, and single points in four functionals, in PySCF, 2 runs (4 atoms): 14 to 46 s each on 4 vCPUs (AMD EPYC).", "search for a reaction's path, with the learned potential OrbMol-v2 (10 atoms): 137 s on 16 vCPUs (Intel Xeon).", "ωB97X-D3(BJ) single points along a path, and a saddle search from its top, in PySCF (10 atoms): 3,276 s on 16 vCPUs (AMD EPYC).", "ωB97X-D3(BJ) single points along a path, in PySCF (10 atoms): 758 s on 16 vCPUs (AMD EPYC).", "ωB97X-D3(BJ) relaxation of a complex, its vibrations, and single points in four functionals, in PySCF, 2 runs (10 atoms): 1,379 to 1,624 s each on 16 vCPUs (AMD EPYC).", "CCSD(T) in a triple-zeta basis, and MP2 in that and a quadruple-zeta one, in PySCF (6 atoms): 3,998 s on 32 vCPUs (AMD EPYC).", "CCSD(T) in a triple-zeta basis, and MP2 in that and a quadruple-zeta one, in PySCF, 2 runs (4 atoms): 5 to 20 s each on 4 vCPUs (AMD EPYC).", "CCSD(T) in a triple-zeta basis, and MP2 in that and a quadruple-zeta one, in PySCF (6 atoms): 2,129 s on 16 vCPUs (Intel Xeon)."]}